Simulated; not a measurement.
{"material": "amorphous Si₇₉Y₈Sr₇Al₆ oxide", "family": "silicate, aluminate and oxynitride glasses", "design": {"Al": 6, "Mg": 0, "Sr": 7, "La": 0, "Y": 8, "Sc": 0, "Ta": 0, "Ti": 0, "nitrogen": 0}, "nominal_atomic_percent": {"Si": 27.62, "Y": 2.8, "Sr": 2.45, "Al": 2.1, "O": 65.03}, "method": "One small cell of this glass, which a learned potential quenched from the melt. r²SCAN in the DFT code relaxed the atoms without spin, in a cell whose volume the potential had set, and HSE06 was run on the result. A gap lies between a cell's highest filled and lowest empty levels at Γ, so tail and defect states count. The formation energy is from the elements' crystals and O₂ and N₂ molecules, with no correction. The quench is many orders of magnitude faster than any real melt's, and the glass has no hydrogen or pores, so a deposited film may be denser or lighter. This composition may crystallise or unmix when it is really melted.", "check_against_measurements": "None of these values has been checked against measurements.", "atoms_in_the_cell": {"Al": 2, "O": 52, "Si": 22, "Sr": 2, "Y": 2}, "shows_crystalline_order": false, "formation_energy_ev_per_atom": -2.98, "r2scan_gap_ev": 3.92, "hse06_gap_ev": 5.018, "relaxation": {"converged": true, "steps": 9, "energy_change_ev": -0.104, "largest_force_left_ev_per_angstrom": 0.042}, "structure_from_the_learned_potential": {"cubic_cell_side_angstrom": 10.569, "positions_angstrom": {"Al": [[0.667, 0.407, 5.456], [8.167, 3.78, 2.221]], "O": [[5.294, 4.387, 8.414], [10.431, 6.604, 9.809], [7.12, 7.038, 4.53], [4.435, 7.578, 4.29], [2.498, 6.835, 9.046], [9.875, 6.957, 4.39], [8.522, 5.229, 3.159], [8.304, 1.951, 10.24], [7.46, 10.463, 8.85], [5.41, 6.02, 2.732], [2.101, 1.471, 5.315], [3.522, 7.892, 0.889], [6.429, 8.59, 2.612], [10.196, 3.21, 9.181], [7.774, 4.408, 9.255], [7.628, 0.169, 3.64], [7.25, 10.496, 0.986], [1.98, 7.278, 4.852], [2.697, 9.105, 3.031], [0.891, 5.07, 7.89], [10.449, 7.648, 6.812], [0.921, 8.658, 1.171], [6.621, 6.785, 8.673], [0.67, 9.333, 4.87], [9.09, 9.076, 2.14], [0.377, 0.374, 7.224], [8.25, 5.124, 5.797], [5.064, 9.739, 9.577], [9.731, 3.257, 6.666], [8.799, 2.212, 2.479], [4.262, 2.629, 6.69], [5.681, 5.601, 0.095], [3.427, 9.746, 5.408], [5.575, 1.764, 8.806], [6.977, 3.071, 7.015], [0.326, 0.602, 1.491], [1.679, 2.617, 7.547], [3.85, 4.384, 1.619], [1.337, 1.116, 9.66], [5.442, 10.425, 7.043], [7.888, 2.657, 4.774], [2.056, 2.571, 1.19], [2.962, 0.2, 7.781], [1.576, 4.968, 2.469], [2.777, 10.553, 0.926], [9.137, 4.243, 0.825], [1.711, 4.797, 10.422], [9.471, 9.957, 10.303], [9.935, 1.09, 4.63], [4.003, 8.216, 7.377], [2.631, 4.109, 5.335], [6.465, 3.767, 1.83]], "Si": [[0.381, 7.836, 5.35], [10.257, 9.727, 1.171], [2.565, 9.015, 1.431], [8.467, 6.095, 4.512], [8.854, 3.462, 10.033], [5.894, 7.377, 3.534], [2.748, 2.707, 6.079], [8.215, 3.514, 6.089], [1.227, 5.945, 9.278], [0.278, 3.612, 7.784], [7.573, 9.737, 2.382], [1.576, 0.918, 8.101], [1.657, 1.113, 0.672], [3.055, 8.529, 4.461], [5.834, 0.153, 8.606], [5.506, 2.941, 7.689], [2.248, 4.17, 1.218], [8.619, 1.485, 3.879], [3.956, 9.727, 6.953], [6.416, 5.294, 9.192], [5.401, 4.894, 1.522], [8.123, 0.367, 10.258]], "Sr": [[8.901, 7.928, 8.477], [10.283, 6.324, 1.636]], "Y": [[4.416, 7.669, 9.427], [3.095, 5.503, 3.896]]}}, "structure_relaxed_by_dft": {"cubic_cell_side_angstrom": 10.569, "positions_angstrom": {"Al": [[0.655, 0.4, 5.457], [8.161, 3.74, 2.239]], "O": [[5.286, 4.389, 8.411], [10.395, 6.59, 9.781], [7.152, 7.05, 4.497], [4.46, 7.59, 4.272], [2.46, 6.878, 9.023], [9.89, 6.957, 4.373], [8.525, 5.216, 3.143], [8.297, 1.937, 10.245], [7.44, 10.443, 8.87], [5.449, 6.021, 2.723], [2.071, 1.491, 5.308], [3.491, 7.871, 0.872], [6.431, 8.601, 2.592], [10.202, 3.218, 9.197], [7.766, 4.384, 9.268], [7.549, 0.199, 3.681], [7.226, 10.523, 0.999], [2.008, 7.277, 4.846], [2.702, 9.103, 3.031], [0.901, 5.057, 7.88], [10.49, 7.622, 6.811], [0.899, 8.67, 1.192], [6.622, 6.769, 8.683], [0.679, 9.329, 4.857], [9.085, 9.178, 2.206], [0.39, 0.331, 7.225], [8.266, 5.147, 5.79], [5.035, 9.738, 9.574], [9.721, 3.269, 6.678], [8.779, 2.158, 2.481], [4.254, 2.625, 6.694], [5.674, 5.571, 0.095], [3.449, 9.76, 5.396], [5.585, 1.768, 8.815], [6.965, 3.087, 6.998], [0.356, 0.628, 1.496], [1.672, 2.604, 7.542], [3.849, 4.422, 1.661], [1.344, 1.092, 9.655], [5.461, 10.445, 7.045], [7.898, 2.725, 4.738], [2.102, 2.575, 1.165], [2.986, 0.198, 7.774], [1.574, 4.933, 2.486], [2.788, 10.531, 0.905], [9.135, 4.203, 0.84], [1.696, 4.844, 10.447], [9.455, 9.949, 10.343], [9.872, 1.055, 4.67], [4.028, 8.231, 7.363], [2.649, 4.108, 5.34], [6.457, 3.746, 1.861]], "Si": [[0.397, 7.827, 5.345], [10.255, 9.758, 1.21], [2.565, 9.001, 1.428], [8.487, 6.09, 4.489], [8.846, 3.442, 10.034], [5.911, 7.382, 3.516], [2.743, 2.702, 6.083], [8.216, 3.539, 6.087], [1.218, 5.966, 9.248], [0.279, 3.604, 7.788], [7.539, 9.79, 2.405], [1.586, 0.892, 8.09], [1.685, 1.111, 0.667], [3.078, 8.537, 4.458], [5.813, 0.149, 8.62], [5.503, 2.939, 7.699], [2.259, 4.182, 1.212], [8.579, 1.482, 3.905], [3.986, 9.734, 6.937], [6.417, 5.283, 9.194], [5.415, 4.879, 1.527], [8.109, 0.353, 10.266]], "Sr": [[8.906, 7.959, 8.438], [10.295, 6.284, 1.597]], "Y": [[4.409, 7.657, 9.396], [3.104, 5.485, 3.89]]}}, "run_times": ["a learned potential's quench at 7 K/ps in LAMMPS, 4 melts to a run, 4 runs (398 to 401 atoms): 3,019 to 4,697 s each on 4 vCPUs (AMD EPYC, Intel Xeon).", "a learned potential's quench of 6 small cells in LAMMPS (80 atoms): 250 s on 4 vCPUs (AMD EPYC).", "r²SCAN relaxation, 6 runs (80 atoms): 31 to 130 s each on 16 vCPUs (AMD EPYC, Intel Xeon).", "r²SCAN single point, 6 runs (80 atoms): 6 to 15 s each on 16 vCPUs (AMD EPYC, Intel Xeon).", "HSE06 single point, 6 runs (80 atoms): 18 to 25 s each on 16 vCPUs (AMD EPYC, Intel Xeon)."]}